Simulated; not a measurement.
{"title": "Ordered monolayers of R–PO(OH)₂ (R = 11-aminoundecyl) on bare RuAl(110)", "method": "Plane-wave PAW DFT in VASP 6.6.1, at 0 K with no vibrations. rev-vdW-DF2 relaxed the structures, and r²SCAN+rVV10, optB88-vdW and BEEF-vdW are single points on those. The three vdW-DFs use VASP's recommended PAW datasets at 500 eV, and r²SCAN+rVV10 harder ones at 600 eV. The single points have real-space projectors, a dipole correction and on a metal a finer mesh of k-points than the relaxations. Smearing is Gaussian, of 0.15 eV on a metal and otherwise 0.03, and energies are extrapolated to none. At each density, rigid molecules with extended chains were packed from random starts, the learned potential PET-MAD-S with D3 relaxed and varied the best of those, and DFT relaxed the lowest few. The free molecule is the lowest of up to four conformers, with its chain extended. A second search on the potential began from the lowest arrangements of the heads and their protons that it had found with ethyl tails.", "known_errors": "This kind of calculation missed our marks against measured monolayers, each of which was compared at its measured density, or else at the one with the lowest energy per molecule. For 33 layers the change of work function was off by 0.5 to 0.6 eV (69 to 87%, by the functional), mostly too negative, which is about as poor as guessing one value. Only 8 of those were measured from a clean face, and there rev-vdW-DF2 was off by 0.4 eV (56%). The tilts of 22 were off by 23° (109%), mostly too large. The thicknesses of 13 were off by 18%, and the densities of 18 by 19%, both mostly too small. The energies are unchecked. A second, harder search of 55 random layers found a packing over 0.1 eV lower for 3 of them, by up to 0.3 eV (16%). It moved their changes of work function, which depend strongly on the packing, by about 0.14 eV (12%) on average, and by up to 1.6 eV. Finer k-points moved 16 layers' energies by at most 0.02 eV (0.3% on average). The layer is a perfect crystal with at most three molecules in its cell, on a flat face. So small a cell can space the heads unevenly, which overstates a layer's crowding. A real layer has disordered chains, domains and pinholes, and may rebuild the face, as thiolates do on Cu, Ag and Au by binding adatoms. The search started from the stated form of the head, with acidic protons free to move, so another form may be lower. No barrier to forming the layer, or to its falling apart, was calculated. The energies leave out the entropy that a gas loses on binding, and any solvent, so they don't by themselves say which density forms. ", "face": {"name": "bare RuAl(110)", "made": "The slab was cut from the bulk crystal, with 4 atomic layers. The lowest 2 are held at the bulk's places. It keeps the lattice constants of r²SCAN+rVV10, and was relaxed again in each layer's own cell.", "caveat": "In r²SCAN+rVV10 this slab is slightly lower with weak magnetic moments, which may be an artefact of the functional."}, "molecule": {"formula": "C₁₁H₂₆NO₃P", "smiles": "OP(=O)(O)CCCCCCCCCCCN", "R": "11-aminoundecyl"}, "equation": "R–PO(OH)₂ → RPO₃H* + ½ H₂", "notation": "* marks what is on the face, and a negative energy is downhill from the clean face and the gas. A tilt is from the face's normal, and the thickness runs from the clean face's highest atom to each molecule's highest, both other than H, and is averaged over the cell's molecules. The change of work function is that of the vacuum level over the face, against that under the slab.", "layers": [{"molecules_per_nm²": 3.99, "area_per_molecule_Å²": 25.1, "molecules_in_the_cell": 1, "k_points": "7×10", "energy_of_the_equation_per_molecule_eV": {"rev-vdW-DF2": -2.83, "r²SCAN+rVV10": -2.93, "optB88-vdW": -3.36, "BEEF-vdW": -2.19}, "energy_per_area_in_rev-vdW-DF2_eV_per_nm²": -11.3, "change_of_work_function_eV": {"rev-vdW-DF2": -2.04, "r²SCAN+rVV10": -2.05, "optB88-vdW": -2.0, "BEEF-vdW": -1.89}, "work_function_of_the_clean_slab_eV": {"rev-vdW-DF2": 4.95, "r²SCAN+rVV10": 4.8, "optB88-vdW": 4.91, "BEEF-vdW": 4.9}, "tilt_of_each_tail_degrees": [46], "thickness_Å": 13.5, "gauche_bonds_within_the_cell's_tails": 0, "each_molecule's_bonds_to_the_face_Å": ["O–Al 1.91, O–Ru 2.18"], "packings_relaxed_with_the_potential": 240, "DFT's_other_packings_above_it_eV_per_molecule": [0.01, 0.1]}, {"molecules_per_nm²": 3.19, "area_per_molecule_Å²": 31.3, "molecules_in_the_cell": 2, "k_points": "4×8", "energy_of_the_equation_per_molecule_eV": {"rev-vdW-DF2": -2.92, "r²SCAN+rVV10": -3.03, "optB88-vdW": -3.45, "BEEF-vdW": -2.32}, "energy_per_area_in_rev-vdW-DF2_eV_per_nm²": -9.3, "change_of_work_function_eV": {"rev-vdW-DF2": -1.75, "r²SCAN+rVV10": -1.76, "optB88-vdW": -1.72, "BEEF-vdW": -1.63}, "work_function_of_the_clean_slab_eV": {"rev-vdW-DF2": 4.97, "r²SCAN+rVV10": 4.82, "optB88-vdW": 4.92, "BEEF-vdW": 4.91}, "tilt_of_each_tail_degrees": [58, 57], "thickness_Å": 11.3, "gauche_bonds_within_the_cell's_tails": 0, "each_molecule's_bonds_to_the_face_Å": ["O–Al 1.89, O–Al 1.89", "O–Ru 2.22, O–Ru 2.23"], "packings_relaxed_with_the_potential": 236, "DFT's_other_packings_above_it_eV_per_molecule": [0.0, 0.09, 0.09, 0.16, 0.18]}], "between_the_densities": {"molecules_per_nm²_with_the_lowest_energy_per_molecule": {"rev-vdW-DF2": 3.19, "r²SCAN+rVV10": 3.19, "optB88-vdW": 3.19, "BEEF-vdW": 3.19}, "one_density_is_within_0.05_eV_of_the_lowest_in_every_method": true, "energy_of_each_added_molecule_eV": {"from 3.19 to 3.99 per nm²": {"rev-vdW-DF2": -2.4, "r²SCAN+rVV10": -2.5, "optB88-vdW": -3.0, "BEEF-vdW": -1.6}}, "note": "An added molecule's energy is a small difference between two layers, which magnifies their errors several times."}, "structure_of_one_layer": {"molecules_per_nm²": 3.99, "cell_Å": [[5.954, 0.0, 0.0], [0.0, 4.21, 0.0], [0.0, 0.0, 42.0]], "atoms_Å": ["Ru 2.98 2.10 1.00 held", "Al 4.47 0.00 1.00 held", "Ru 2.98 0.00 3.10 held", "Al 4.47 2.10 3.10 held", "Ru 3.00 2.10 5.22", "Al 4.49 0.00 5.21", "Ru 2.96 0.01 7.22", "Al 4.46 2.10 7.49", "Ru 0.00 2.10 1.00 held", "Al 1.49 0.00 1.00 held", "Ru 0.00 0.00 3.10 held", "Al 1.49 2.10 3.10 held", "Ru -0.02 2.11 5.23", "Al 1.48 0.00 5.18", "Ru 0.02 0.01 7.35", "Al 1.48 2.10 7.29", "O 4.21 2.28 9.37", "P 4.82 3.42 10.25", "O 5.97 4.12 9.54", "O 3.60 4.37 10.62", "C 5.32 2.77 11.85", "C 6.73 2.20 12.01", "C 6.92 1.72 13.45", "C 8.34 1.28 13.81", "C 8.45 0.72 15.23", "C 9.87 0.33 15.62", "C 9.98 -0.26 17.03", "C 11.41 -0.62 17.42", "C 11.54 -1.22 18.82", "C 12.98 -1.59 19.18", "C 13.12 -2.17 20.58", "N 14.51 -2.61 20.81", "H 3.68 5.26 10.12", "H 5.18 3.61 12.56", "H 4.56 2.02 12.13", "H 7.47 2.99 11.76", "H 6.90 1.37 11.30", "H 6.22 0.89 13.66", "H 6.62 2.54 14.15", "H 8.68 0.53 13.08", "H 9.02 2.15 13.71", "H 7.79 -0.17 15.32", "H 8.06 1.46 15.95", "H 10.53 1.23 15.55", "H 10.27 -0.39 14.89", "H 9.57 0.45 17.77", "H 9.34 -1.16 17.09", "H 12.05 0.28 17.35", "H 11.82 -1.34 16.68", "H 11.13 -0.50 19.56", "H 10.90 -2.12 18.89", "H 13.62 -0.69 19.10", "H 13.37 -2.32 18.45", "H 12.47 -3.05 20.69", "H 12.77 -1.42 21.32", "H 14.63 -2.93 21.78", "H 15.15 -1.81 20.68"]}, "run_times": ["rev-vdW-DF2 relaxation of a molecule in VASP, with the learned potential PET-MAD-S choosing the steps, 4 runs (42 atoms): 250 to 518 s each on 32 vCPUs (AMD EPYC, Intel Xeon).", "single points of a molecule in VASP, in rev-vdW-DF2, optB88-vdW, BEEF-vdW (42 atoms): 497 s on 32 vCPUs (AMD EPYC).", "single points of a molecule in VASP, in r²SCAN+rVV10 (42 atoms): 528 s on 32 vCPUs (Intel Xeon).", "rev-vdW-DF2 relaxation of a molecule in VASP, with the learned potential PET-MAD-S choosing the steps (2 atoms): 160 s on 8 vCPUs (AMD EPYC).", "single points of a molecule in VASP, in rev-vdW-DF2, optB88-vdW, BEEF-vdW (2 atoms): 206 s on 8 vCPUs (AMD EPYC).", "single points of a molecule in VASP, in r²SCAN+rVV10 (2 atoms): 183 s on 8 vCPUs (AMD EPYC).", "search over packings with the learned potential PET-MAD-S and D3, 6 runs (28 to 57 atoms): 119 to 385 s each on 16 vCPUs (AMD EPYC, Intel Xeon).", "rev-vdW-DF2 relaxation in VASP, with the learned potential PET-MAD-S choosing the steps, 9 runs (57 to 122 atoms): 1,299 to 10,686 s each on 32 vCPUs (AMD EPYC, Intel Xeon).", "rev-vdW-DF2 relaxation in VASP, with the learned potential PET-MAD-S choosing the steps, 6 runs (16 to 40 atoms): 523 to 2,120 s each on 16 vCPUs (AMD EPYC, Intel Xeon).", "single points in VASP, in rev-vdW-DF2, optB88-vdW, BEEF-vdW, 4 runs (57 to 122 atoms): 1,672 to 7,559 s each on 32 vCPUs (AMD EPYC, Intel Xeon).", "single points in VASP, in rev-vdW-DF2, optB88-vdW, BEEF-vdW, 4 runs (16 to 40 atoms): 1,184 to 2,850 s each on 16 vCPUs (AMD EPYC, Intel Xeon).", "single points in VASP, in r²SCAN+rVV10, 4 runs (16 to 122 atoms): 1,364 to 11,480 s each on 32 vCPUs (AMD EPYC, Intel Xeon).", "single points in VASP, in rev-vdW-DF2, with spin, 2 runs (57 to 122 atoms): 1,328 to 2,387 s each on 32 vCPUs (AMD EPYC, Intel Xeon).", "search over packings with the learned potential PET-MAD-S and D3, 6 runs (64 to 122 atoms): 296 to 593 s each on 32 vCPUs (AMD EPYC, Intel Xeon)."]}